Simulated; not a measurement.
{"material": "Pnma SnS(100) on Pm-3m Ca₃BiN(110)", "family": "junctions of semiconductors and insulators", "design": {"substrate": "Ca3BiN", "film": "SnS", "fit": 1}, "method": "One abrupt interface between two stoichiometric slabs in vacuum, at 0 K, with the film strained to the substrate. Indices are on the axes of each space group's standard setting. Each crystal was relaxed beforehand in r²SCAN+rVV10 in VASP. The learned potential PET-MAD ranked its faces and endings, and with D3 chose the arrangement, and but for magnetic metals and some other magnets set the film's thinning and inner displacements and each slab's far face, which DFT holds as they are. r²SCAN+rVV10 in our DFT code (PAW, 480 eV, dipole correction) relaxed up to 6 Å on each side of the interface, and the same atoms of each slab alone, for up to three pairs of endings. The values are those of the pair with the highest work of separation less the cost of its two cuts, which is the potential's less what the bare slabs gain in DFT. Band edges are those of the unstrained bulk crystals in HSE06, plus any spin–orbit shift, lined up by the atoms' potentials in each slab's middle, and followed to the interface along any field there. The spin–orbit shifts of Ca₃BiN are HSE06's own, on that build. They're how far the whole zone's edges move, against the mean potential, when the coupling is turned on. The spin–orbit shifts of SnS are from r²SCAN in VASP.", "check_against_measurements": {"summary": "The valence offsets were compared with published measurements on 103 pairs, whatever face was measured, and the conduction offsets on 40, many of them derived from measured gaps. They were 0.91 and 0.93 eV off (root mean square). Half of the valence offsets were within 0.38 eV, but 19 missed by over 1 eV, and the worst by 3.9 eV. Sorted afterwards, those with a face that is said to be made neutral by a partly filled plane, or with a warning of a field, did no better than predicting no change, and those with a gap of over 6 eV were about 1.2 eV off. The work and the dipole are unchecked. About a fifth of the library was added after this comparison: most of its magnets, ordered alloys and semimetals, every crystal of over 24 atoms, and those with Pr, Nd or a noble gas.", "properties": {"valence offset": {"bar": "missed, with a mean error in a change of 0.92 eV, against a bar of 0.35 and 1.76 for predicting no change", "least_change_taken_as_resolved": "0.95 eV"}, "conduction offset": {"bar": "missed, with a mean error in a change of 0.70 eV, against a bar of 0.35 and 1.42 for predicting no change", "least_change_taken_as_resolved": "0.95 eV"}}}, "warnings": ["Nothing tests how far the two crystals would react in time, or whether this interface could be grown. Other faces, endings or oxygen contents can give very different values."], "caution": "Some of these results are doubtful; see the notes after them.", "substrate": {"formula": "Ca3BiN", "space_group": "Pm-3m", "lattice_lengths_A": [4.877, 4.877, 4.877], "face": "(110)", "cells_in_the_ending": 1, "outer_planes_before_relaxing": "Ca, CaBiN at 1.7 Å (the cut goes through a plane of Ca₂, and leaves it partly filled, with Ca)", "on_the_relaxed_bare_face": "each element's outermost atom lies at a depth of 0.0 Å for Ca, 1.3 Å for Bi and 1.4 Å for N", "hse06_gap_eV": 0.6, "r2scan_rvv10_gap_without_spin_orbit_coupling_eV": 0.7, "spin_orbit_coupling_included": true, "bare_ionisation_energy_eV": 1.72, "bare_electron_affinity_eV": 1.12}, "film": {"formula": "SnS", "space_group": "Pnma", "lattice_lengths_A": [11.164, 3.962, 4.426], "face": "(100)", "cells_in_the_ending": 1, "outer_planes_before_relaxing": "Sn, S at 0.3 Å, S at 2.6 Å, Sn at 2.9 Å", "on_the_relaxed_bare_face": "each element's outermost atom lies at a depth of 0.0 Å for Sn and 0.4 Å for S", "note": "The lattice lengths are the unstrained crystal's, and the bare levels the strained film's.", "hse06_gap_eV": 1.13, "r2scan_rvv10_gap_without_spin_orbit_coupling_eV": 1.05, "spin_orbit_coupling_included": true, "bare_ionisation_energy_eV": 4.62, "bare_electron_affinity_eV": 3.49}, "fit": "6 cells of SnS(100) on 3 of Ca₃BiN(110), with [001] along [1-11], in 100.9 Å² and 201 atoms; the film is strained by +0.5% and −4.6% in the plane and +1.8% along its normal", "values": {"valence_offset_eV": -1.06, "conduction_offset_eV": -0.53, "work_of_separation_J_per_m2": 0.9, "shortest_distance_across_A": 2.09, "interface_dipole_eV": 1.84, "alignment": "staggered (type II), with the lower conduction edge in SnS and the higher valence edge in Ca₃BiN"}, "standard_errors": {}, "definitions": {"valence_offset_eV": "The film's valence edge less the substrate's.", "conduction_offset_eV": "The film's conduction edge less the substrate's.", "work_of_separation_J_per_m2": "The energy to part the interface into two relaxed slabs, with the film still strained.", "shortest_distance_across_A": "The shortest distance between an atom of the substrate and one of the film.", "interface_dipole_eV": "How far joining raises the film's levels against the substrate's, from where a common vacuum level puts them."}, "search": ["the learned potential PET-MAD, with D3's dispersion, relaxed 32 placings, and has a work of separation of 0.77 J/m² for this one", "Ca₃BiN ends, before relaxing and in one cell of its face, in Ca, CaBiN at 1.7 Å (the cut goes through a plane of Ca₂, and leaves it partly filled, with Ca)", "SnS ends, before relaxing and in one cell of its face, in Sn, S at 0.3 Å, S at 2.6 Å, Sn at 2.9 Å"], "other_endings": [], "bonding": "shortest distance across 2.09 Å (Sn–N, the film's atom first); contacts within 1.17 times their covalent radii and 0.7 Å of both atoms' shortest: Sn–N 1.0 per nm² at 2.09 Å, S–Ca 4.0 per nm² at 2.70–3.20 Å, Sn–Ca 5.0 per nm² at 3.18–3.42 Å", "structure": {"cell_A": [[4.877, 6.897, 0.0], [-9.754, 6.897, 0.0], [0.0, 0.0, 60.48]], "symbols": "Ca Ca Bi N Ca Ca Ca Bi N Ca Ca Ca Bi N Ca Ca Ca Bi N Ca Ca Ca Bi N Ca Ca Ca Bi N Ca Ca Ca Bi N Ca Ca Ca Bi N Ca Ca Ca Bi N Ca Ca Ca Bi N Ca Ca Ca Bi N Ca Ca Ca Bi N Ca Ca Ca Bi N Ca Ca Ca Bi N Ca Ca Ca Bi N Ca Ca Ca Bi N Ca Ca Ca Bi N Ca Ca Ca Bi N Ca Ca Ca Bi N Ca Ca Ca Bi N Ca Ca Ca Bi N Ca Sn S S Sn Sn S S Sn Sn S S Sn Sn S S Sn Sn S S Sn Sn S S Sn Sn S S Sn Sn S S Sn Sn S S Sn Sn S S Sn Sn S S Sn Sn S S Sn Sn S S Sn Sn S S Sn Sn S S Sn Sn S S Sn Sn S S Sn Sn S S Sn Sn S S Sn Sn S S Sn Sn S S Sn Sn S S Sn Sn S S Sn Sn S S Sn", "substrate_atoms": 105, "positions_from_the_learned_potential_A": [[-7.32, 5.34, 7.46], [-4.88, 10.18, 8.77], [-4.88, 6.81, 8.81], [-2.44, 10.5, 8.81], [-2.44, 8.52, 10.34], [-2.44, 11.99, 10.65], [-4.88, 6.91, 12.23], [-4.88, 10.29, 12.24], [-2.44, 6.9, 12.25], [-2.44, 12.07, 13.94], [-2.44, 8.62, 13.94], [-4.88, 10.35, 15.66], [-4.88, 6.9, 15.66], [-2.44, 10.35, 15.66], [-2.44, 8.62, 17.39], [-7.32, 5.17, 17.39], [-4.88, 6.9, 19.11], [-4.88, 10.35, 19.11], [-2.44, 6.9, 19.11], [-2.44, 12.07, 20.83], [-2.44, 8.62, 20.83], [-4.88, 10.35, 22.56], [-4.88, 6.9, 22.56], [-2.44, 10.35, 22.56], [-2.44, 8.62, 24.28], [-2.44, 12.07, 24.28], [-4.88, 6.91, 26.0], [-4.88, 10.3, 25.96], [-2.43, 6.89, 25.95], [-2.44, 11.97, 27.6], [-2.44, 8.52, 27.89], [-4.89, 10.13, 29.51], [-4.91, 6.79, 29.34], [-2.46, 10.44, 29.36], [-7.4, 5.24, 30.83], [2.44, 5.34, 7.46], [0.0, 3.28, 8.77], [-4.88, 13.71, 8.81], [2.43, 3.6, 8.81], [-7.31, 8.52, 10.34], [2.44, 5.09, 10.65], [0.0, 0.01, 12.23], [-0.0, 3.4, 12.24], [-7.32, 6.9, 12.25], [2.44, 5.17, 13.94], [-7.32, 8.62, 13.94], [0.0, 3.45, 15.66], [0.0, 0.0, 15.66], [2.44, 3.45, 15.66], [-7.32, 8.62, 17.39], [2.44, 5.17, 17.39], [0.0, 0.0, 19.11], [-0.0, 3.45, 19.11], [-7.32, 6.9, 19.11], [2.44, 5.17, 20.83], [-7.32, 8.62, 20.83], [-0.0, 3.45, 22.56], [0.0, 0.0, 22.56], [2.44, 3.45, 22.56], [-7.32, 8.62, 24.28], [2.44, 5.17, 24.28], [-0.0, 0.01, 25.99], [-0.01, 3.4, 25.96], [-7.32, 6.89, 25.94], [2.41, 5.07, 27.57], [-7.33, 8.53, 27.87], [0.02, 3.24, 29.67], [-4.87, 13.73, 29.36], [2.43, 3.56, 29.34], [2.47, 5.34, 30.74], [-2.44, 5.34, 7.46], [0.0, 10.18, 8.77], [-0.0, 6.81, 8.81], [-2.44, 3.6, 8.81], [2.44, 8.52, 10.34], [-2.44, 5.09, 10.65], [0.0, 6.91, 12.23], [-0.0, 10.29, 12.24], [2.44, 6.9, 12.25], [-2.44, 5.17, 13.94], [-2.44, 1.72, 13.94], [-4.88, 3.45, 15.66], [-0.0, 6.9, 15.66], [-2.44, 3.45, 15.66], [-2.44, 1.72, 17.39], [-2.44, 5.17, 17.39], [-0.0, 6.9, 19.11], [-4.88, 3.45, 19.11], [2.44, 6.9, 19.11], [-2.44, 5.17, 20.83], [-2.44, 1.72, 20.83], [-4.88, 3.45, 22.56], [0.0, 6.9, 22.56], [-2.44, 3.45, 22.56], [-2.44, 1.72, 24.28], [-2.44, 5.17, 24.28], [0.0, 6.93, 26.0], [0.0, 10.3, 25.96], [2.44, 6.9, 25.95], [-2.42, 5.08, 27.59], [2.46, 8.55, 27.89], [-0.01, 10.18, 29.56], [0.03, 6.86, 29.36], [-2.42, 3.6, 29.43], [-2.43, 5.44, 30.76], [-1.86, 6.62, 53.02], [-1.25, 4.03, 52.65], [-1.67, 6.91, 50.44], [-1.48, 3.73, 50.09], [-2.62, 5.53, 47.32], [-2.44, 2.35, 46.96], [-2.84, 5.23, 44.72], [-2.21, 2.66, 44.37], [-1.94, 6.49, 41.64], [-1.31, 3.92, 41.28], [-1.71, 6.8, 39.04], [-1.53, 3.62, 38.68], [-2.64, 5.52, 36.1], [-2.44, 2.29, 35.55], [-2.88, 5.04, 33.46], [-2.41, 2.29, 32.86], [-4.3, 3.17, 53.02], [1.19, 7.48, 52.65], [-4.1, 3.46, 50.44], [0.96, 7.18, 50.09], [-0.18, 8.98, 47.32], [0.0, 5.8, 46.96], [-0.4, 8.67, 44.72], [0.23, 6.11, 44.37], [0.5, 9.94, 41.64], [1.13, 7.37, 41.28], [-4.15, 3.35, 39.04], [0.91, 7.07, 38.68], [-0.18, 8.91, 35.99], [-0.03, 5.76, 35.64], [-0.4, 8.71, 33.33], [0.11, 6.12, 33.09], [-5.11, 8.92, 53.02], [-4.5, 6.33, 52.65], [-4.92, 9.2, 50.44], [-4.73, 6.03, 50.09], [-5.87, 7.83, 47.32], [-5.69, 4.65, 46.96], [-6.09, 7.53, 44.72], [-5.46, 4.96, 44.37], [-5.19, 8.79, 41.64], [-4.56, 6.22, 41.28], [-4.96, 9.1, 39.04], [-4.78, 5.92, 38.68], [-5.92, 7.73, 35.94], [-5.75, 4.61, 35.62], [-6.11, 7.53, 33.3], [-5.37, 4.69, 33.16], [-7.55, 5.47, 53.02], [-2.06, 9.78, 52.65], [-7.36, 5.76, 50.44], [-2.29, 9.48, 50.09], [-3.43, 11.28, 47.32], [-3.25, 8.1, 46.96], [-3.66, 10.97, 44.72], [-3.03, 8.41, 44.37], [-2.75, 12.24, 41.64], [-2.12, 9.67, 41.28], [-7.4, 5.65, 39.04], [-2.34, 9.37, 38.68], [-3.56, 11.17, 35.86], [-3.27, 8.03, 35.52], [-3.73, 10.76, 33.16], [-3.15, 8.21, 32.88], [1.39, 4.32, 53.02], [-7.75, 8.63, 52.65], [1.59, 4.61, 50.44], [-7.98, 8.33, 50.09], [0.63, 3.23, 47.32], [-8.94, 6.95, 46.96], [0.41, 2.93, 44.72], [-8.72, 7.26, 44.37], [1.31, 4.19, 41.64], [-7.81, 8.52, 41.28], [1.54, 4.5, 39.04], [-8.03, 8.22, 38.68], [0.52, 3.12, 35.83], [-8.98, 6.88, 35.58], [0.35, 2.82, 33.1], [-8.98, 7.16, 32.95], [-1.04, 0.87, 53.02], [-5.31, 12.08, 52.65], [-0.85, 1.16, 50.44], [-5.54, 11.78, 50.09], [3.07, 6.68, 47.32], [-6.5, 10.4, 46.96], [2.85, 6.38, 44.72], [-6.28, 10.7, 44.37], [3.75, 7.64, 41.64], [-5.37, 11.97, 41.28], [-0.9, 1.05, 39.04], [-5.59, 11.67, 38.68], [3.03, 6.65, 36.02], [-6.55, 10.33, 35.54], [2.77, 6.41, 33.34], [-6.39, 10.16, 33.03]], "relaxed_positions_A": [[-7.32, 5.34, 7.46], [-4.88, 10.18, 8.77], [-4.88, 6.81, 8.81], [-2.44, 10.5, 8.81], [-2.44, 8.52, 10.34], [-2.44, 11.99, 10.65], [-4.88, 6.91, 12.23], [-4.88, 10.29, 12.24], [-2.44, 6.9, 12.25], [-2.44, 12.07, 13.94], [-2.44, 8.62, 13.94], [-4.88, 10.35, 15.66], [-4.88, 6.9, 15.66], [-2.44, 10.35, 15.66], [-2.44, 8.62, 17.39], [-7.32, 5.17, 17.39], [-4.88, 6.9, 19.11], [-4.88, 10.35, 19.11], [-2.44, 6.9, 19.11], [-2.44, 12.07, 20.83], [-2.44, 8.62, 20.83], [-4.88, 10.35, 22.56], [-4.88, 6.9, 22.56], [-2.44, 10.35, 22.56], [-2.44, 8.62, 24.28], [-2.44, 12.07, 24.28], [-4.88, 6.9, 26.0], [-4.87, 10.33, 25.99], [-2.43, 6.89, 26.03], [-2.5, 12.05, 27.64], [-2.49, 8.59, 27.86], [-4.86, 10.1, 29.73], [-4.88, 6.79, 29.35], [-2.51, 10.56, 29.42], [-7.39, 5.38, 30.99], [2.44, 5.34, 7.46], [0.0, 3.28, 8.77], [-4.88, 13.71, 8.81], [2.43, 3.6, 8.81], [-7.31, 8.52, 10.34], [2.44, 5.09, 10.65], [0.0, 0.01, 12.23], [-0.0, 3.4, 12.24], [-7.32, 6.9, 12.25], [2.44, 5.17, 13.94], [-7.32, 8.62, 13.94], [0.0, 3.45, 15.66], [0.0, 0.0, 15.66], [2.44, 3.45, 15.66], [-7.32, 8.62, 17.39], [2.44, 5.17, 17.39], [0.0, 0.0, 19.11], [0.0, 3.45, 19.11], [-7.32, 6.9, 19.11], [2.44, 5.17, 20.83], [-7.32, 8.62, 20.83], [0.0, 3.45, 22.56], [0.0, 0.0, 22.56], [2.44, 3.45, 22.56], [-7.32, 8.62, 24.28], [2.44, 5.17, 24.28], [0.02, 0.05, 25.96], [-0.0, 3.46, 26.04], [-7.32, 6.92, 25.99], [2.53, 5.15, 27.62], [-7.24, 8.59, 27.84], [0.23, 3.37, 29.59], [-4.91, 13.89, 29.37], [2.51, 3.64, 29.38], [2.56, 5.38, 30.86], [-2.44, 5.34, 7.46], [0.0, 10.18, 8.77], [-0.0, 6.81, 8.81], [-2.44, 3.6, 8.81], [2.44, 8.52, 10.34], [-2.44, 5.09, 10.65], [0.0, 6.91, 12.23], [-0.0, 10.29, 12.24], [2.44, 6.9, 12.25], [-2.44, 5.17, 13.94], [-2.44, 1.72, 13.94], [-4.88, 3.45, 15.66], [0.0, 6.9, 15.66], [-2.44, 3.45, 15.66], [-2.44, 1.72, 17.39], [-2.44, 5.17, 17.39], [0.0, 6.9, 19.11], [-4.88, 3.45, 19.11], [2.44, 6.9, 19.11], [-2.44, 5.17, 20.83], [-2.44, 1.72, 20.83], [-4.88, 3.45, 22.56], [0.0, 6.9, 22.56], [-2.44, 3.45, 22.56], [-2.44, 1.72, 24.28], [-2.44, 5.17, 24.28], [-0.0, 6.91, 25.99], [0.0, 10.33, 26.03], [2.45, 6.94, 25.97], [-2.45, 5.16, 27.66], [2.45, 8.6, 27.66], [-0.21, 10.35, 29.53], [0.09, 6.95, 29.37], [-2.39, 3.56, 29.62], [-2.38, 5.57, 30.96], [-1.95, 6.46, 53.06], [-1.34, 3.87, 52.69], [-1.76, 6.75, 50.48], [-1.57, 3.57, 50.13], [-2.71, 5.37, 47.35], [-2.53, 2.19, 47.0], [-2.93, 5.07, 44.75], [-2.3, 2.5, 44.4], [-2.03, 6.33, 41.67], [-1.4, 3.77, 41.31], [-1.8, 6.64, 39.07], [-1.62, 3.46, 38.71], [-2.71, 5.39, 36.02], [-2.47, 2.19, 35.82], [-2.82, 4.79, 33.5], [-2.44, 1.96, 30.97], [-4.39, 3.01, 53.06], [1.1, 7.32, 52.69], [-4.19, 3.3, 50.48], [0.87, 7.02, 50.13], [-0.27, 8.82, 47.35], [-0.09, 5.64, 47.0], [-0.49, 8.52, 44.75], [0.14, 5.95, 44.4], [0.41, 9.78, 41.67], [1.04, 7.21, 41.31], [-4.24, 3.19, 39.07], [0.82, 6.91, 38.71], [-0.13, 8.86, 36.12], [-0.1, 5.67, 35.7], [-0.41, 8.62, 33.48], [0.17, 6.1, 33.2], [-5.2, 8.76, 53.06], [-4.59, 6.17, 52.69], [-5.01, 9.05, 50.48], [-4.82, 5.87, 50.13], [-5.96, 7.67, 47.35], [-5.78, 4.49, 47.0], [-6.18, 7.37, 44.75], [-5.55, 4.8, 44.4], [-5.28, 8.63, 41.67], [-4.65, 6.07, 41.31], [-5.05, 8.94, 39.07], [-4.87, 5.76, 38.71], [-6.01, 7.59, 35.89], [-5.78, 4.51, 35.6], [-6.25, 7.33, 33.27], [-5.24, 4.43, 33.13], [-7.64, 5.31, 53.06], [-2.15, 9.62, 52.69], [-7.45, 5.6, 50.48], [-2.38, 9.32, 50.13], [-3.52, 11.12, 47.35], [-3.34, 7.94, 47.0], [-3.75, 10.82, 44.75], [-3.12, 8.25, 44.4], [-2.84, 12.08, 41.67], [-2.21, 9.51, 41.31], [-7.49, 5.49, 39.07], [-2.43, 9.21, 38.71], [-3.6, 11.07, 35.77], [-3.37, 7.93, 35.52], [-3.69, 10.71, 33.14], [-3.02, 8.22, 32.98], [1.3, 4.16, 53.06], [-7.84, 8.47, 52.69], [1.49, 4.45, 50.48], [-8.07, 8.17, 50.13], [0.54, 3.07, 47.35], [-9.03, 6.79, 47.0], [0.32, 2.77, 44.75], [-8.81, 7.1, 44.4], [1.22, 4.03, 41.67], [-7.9, 8.36, 41.31], [1.45, 4.34, 39.07], [-8.12, 8.06, 38.71], [0.44, 3.03, 35.77], [-9.06, 6.81, 35.64], [0.4, 2.82, 33.09], [-9.22, 7.13, 33.06], [-1.14, 0.71, 53.06], [-5.4, 11.92, 52.69], [-0.94, 1.0, 50.48], [-5.63, 11.62, 50.13], [2.98, 6.52, 47.35], [-6.59, 10.24, 47.0], [2.76, 6.22, 44.75], [-6.37, 10.55, 44.4], [3.66, 7.48, 41.67], [-5.46, 11.81, 41.31], [-0.99, 0.89, 39.07], [-5.68, 11.51, 38.71], [2.95, 6.6, 36.12], [-6.6, 10.16, 35.51], [2.72, 6.22, 33.49], [-6.61, 9.92, 32.98]], "largest_force_eV_per_A": 0.033}, "notes_on_the_results": {"warnings": ["Ca₃BiN's bare levels, and so the dipole, are those of its partly filled plane, and may be far from a real surface's. So may the line-up, where the crystals hardly bond.", "The joined cell has rearranged, moving an atom of Sn in SnS by 2.1 Å, and another search could end elsewhere.", "The crystals have begun to react or mix, and the values include that. These atoms have lost at least half of their shortest bonds to their own crystal, and are bonded to the other: 1 Sn of SnS (from S to N).", "The comparison with measurements had no search of the whole zone, and took every spin–orbit shift from r²SCAN, so it doesn't test how the edges of Ca₃BiN and SnS are found here."]}, "run_times": ["structure search with the learned potential PET-MAD and D3 (201 atoms): 426 s on 16 vCPUs (AMD EPYC).", "r²SCAN+rVV10 potentials and edges of a bulk crystal in our DFT code, 2 runs (5 to 8 atoms): 5 to 8 s each on 16 vCPUs (AMD EPYC, Intel Xeon).", "HSE06 band edges of a bulk crystal in our DFT code, 2 runs (5 to 8 atoms): 7 to 20 s each on 16 vCPUs (AMD EPYC, Intel Xeon).", "r²SCAN+rVV10 relaxation of a slab in our DFT code, 3 runs (96 to 201 atoms): 78 to 1,358 s each on 16 vCPUs (AMD EPYC, Intel Xeon).", "r²SCAN+rVV10 single point of a slab in our DFT code (201 atoms): 736 s on 60 vCPUs (Intel Xeon).", "r²SCAN+rVV10 single point of a slab in our DFT code, 2 runs (96 to 105 atoms): 70 to 136 s each on 16 vCPUs (AMD EPYC, Intel Xeon).", "HSE06 band edges of Ca₃BiN, at listed points and over the zone, in our DFT code (5 atoms): 8 s on 16 vCPUs (AMD EPYC).", "HSE06 band edges of Ca₃BiN over the zone, without and with spin–orbit coupling, each started from r²SCAN, in our DFT code (5 atoms): 58 s on 16 vCPUs (Intel Xeon).", "HSE06 band edges of SnS, at listed points and over the zone, in our DFT code (8 atoms): 13 s on 16 vCPUs (AMD EPYC)."]}